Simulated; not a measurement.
{"material": "Pnma SrRuO₃(100) on P4₂/mnm SnO₂(100)", "family": "metals on semiconductors and insulators", "design": {"substrate": "SnO2", "film": "SrRuO3", "fit": 1}, "method": "One abrupt interface between two stoichiometric slabs in vacuum, at 0 K, with the film strained to the substrate. Indices are on the axes of each space group's standard setting. Each crystal was relaxed beforehand in r²SCAN+rVV10 in VASP. The learned potential PET-MAD ranked its faces and endings, and with D3 chose the arrangement, and but for magnetic metals and some other magnets set the film's thinning and inner displacements and each slab's far face, which DFT holds as they are. r²SCAN+rVV10 in our DFT code (PAW, 480 eV, dipole correction) relaxed up to 6 Å on each side of the interface, and the same atoms of each slab alone, for up to three pairs of endings. The values are those of the pair with the highest work of separation less the cost of its two cuts, which is the potential's less what the bare slabs gain in DFT. Band edges are those of the unstrained bulk crystals in HSE06, plus any spin–orbit shift from r²SCAN in VASP, lined up by the atoms' potentials in each slab's middle, and followed to the interface along any field there.", "check_against_measurements": {"summary": "The barriers were compared with published measurements on 249 pairs, whatever face was measured and with a pair's two barriers related by its measured gap, and were 0.45 eV off for electrons and 0.53 for holes (root mean square), with the largest misses on wide gaps. Their differences between two substrates under one metal beat predicting none, though for electrons only narrowly without the gaps of over 5 eV, but those between two metals on one substrate didn't: they were 0.44 eV off against 0.38, though 70% of those measured at 0.2 eV or more had the right sign. The works were compared with those of 62 pairs, mostly from liquid drops on ceramics or glass and then raised by 28% (the median by which the solid metals' calculated surface energies exceed their liquids' measured surface tensions), and were 0.76 J/m² too high on average, most of all on nitrides, SiC and diamond, and their differences were worse than predicting none (1.04 against 0.54 J/m²). The dipole is unchecked. Where two metals' barriers were calculated to differ by 0.65 eV or more, the measured difference was typically a third of that, so a ranking of metals is the calculation's, and may not hold in real contacts. The 25 electron barriers that were calculated at 0.6 eV or less, with 1.5 eV or more for holes, were 0.5 eV too low on average. About a fifth of the library was added after this comparison: most of its magnets, ordered alloys and semimetals, every crystal of over 24 atoms, and those with Pr, Nd or a noble gas. Eleven electron barriers with those metals, seven of them Cr's, were then 0.77 eV off, or 0.43 without Cr on BN, which was 2.2 eV too low. Three more were stopped unfinished.", "properties": {"electron barrier": {"bar": "missed, with an error in a change of substrate of 0.63 eV, against a bar of 0.40 and 1.31 for predicting no change", "least_change_taken_as_resolved": "0.65 eV"}, "hole barrier": {"bar": "missed, with an error in a change of substrate of 0.80 eV, against a bar of 0.40 and 1.71 for predicting no change", "least_change_taken_as_resolved": "0.8 eV"}}, "failed": {"a barrier's change between two metals on one substrate": "an error of 0.44 eV, against a bar of 0.40 and 0.38 for predicting no change", "work of separation": "an error in a change of 1.04 J/m², against a bar of 0.45 and 0.54 for predicting no change"}}, "known_limit": "Against measurements of liquid metals on crystals with a gap, this method's works of separation did worse than predicting no change. They are those of ideal, clean faces, and can be many times the measured ones, above all on diamond, SiC and nitrides.", "warnings": ["Nothing tests how far the two crystals would react in time, or whether this interface could be grown. Other faces, endings or oxygen contents can give very different values."], "caution": "Some of these results are doubtful; see the notes after them.", "substrate": {"formula": "SnO2", "space_group": "P4_2/mnm", "lattice_lengths_A": [4.752, 4.752, 3.205], "face": "(100)", "cells_in_the_ending": 1, "outer_planes_before_relaxing": "O, Sn at 0.9 Å, O at 1.8 Å, O at 2.4 Å", "on_the_relaxed_bare_face": "each element's outermost atom lies at a depth of 0.0 Å for O and 1.0 Å for Sn", "hse06_gap_eV": 2.85, "r2scan_rvv10_gap_without_spin_orbit_coupling_eV": 1.75, "spin_orbit_coupling_included": true, "bare_ionisation_energy_eV": 9.28, "bare_electron_affinity_eV": 6.43}, "film": {"formula": "SrRuO3", "space_group": "Pnma", "lattice_lengths_A": [5.531, 7.848, 5.568], "face": "(100)", "cells_in_the_ending": 1, "outer_planes_before_relaxing": "O₂, Sr₂Ru₂O₂ at 1.2 Å, O₂ at 2.4 Å, O₂ at 2.8 Å", "on_the_relaxed_bare_face": "each element's outermost atom lies at a depth of 0.0 Å for O, 1.0 Å for Ru and 1.0 Å for Sr", "note": "The lattice lengths are the unstrained crystal's, and the bare levels the strained film's.", "bare_work_function_eV": 4.57}, "fit": "1 cell of SrRuO₃(100) on 3 of SnO₂(100), with [001] along [01-1], in 45.7 Å² and 122 atoms; the film is strained by +4.6% and −0.1% in the plane and −2.5% along its normal", "values": {"electron_barrier_eV": 0.0, "hole_barrier_eV": 2.85, "work_of_separation_J_per_m2": 2.16, "shortest_distance_across_A": 1.91, "interface_dipole_eV": -1.86}, "standard_errors": {"work_of_separation_J_per_m2": 0.06, "electron_barrier_eV": 0.2, "hole_barrier_eV": 0.2, "interface_dipole_eV": 0.25, "shortest_distance_across_A": 0.05}, "definitions": {"electron_barrier_eV": "The substrate's conduction edge less the Fermi level.", "hole_barrier_eV": "The Fermi level less the substrate's valence edge.", "work_of_separation_J_per_m2": "The energy to part the interface into two relaxed slabs, with the film still strained.", "shortest_distance_across_A": "The shortest distance between an atom of the substrate and one of the film.", "interface_dipole_eV": "How far joining raises the film's levels against the substrate's, from where a common vacuum level puts them.", "standard_errors": "Rough allowances for tied endings, a field in a slab, charge in r²SCAN's bands or a semimetal's gap on the k-mesh. They aren't statistical, and leave out the method's own error."}, "search": ["the learned potential PET-MAD, with D3's dispersion, relaxed 48 placings of 3 pairs of endings, and has a work of separation of 2.25 J/m² for this one", "SnO₂ ends, before relaxing and in one cell of its face, in O, Sn at 0.9 Å, O at 1.8 Å, O at 2.4 Å", "SrRuO₃ ends, before relaxing and in one cell of its face, in O₂, Sr₂Ru₂O₂ at 1.2 Å, O₂ at 2.4 Å, O₂ at 2.8 Å", "in the search, ferromagnetic SrRuO₃ kept its bulk's structure throughout"], "other_endings": ["in the same DFT with SrRuO₃ ending in O, O at 0.3 Å, Sr₂Ru₂O₂ at 1.5 Å, O₂ at 2.8 Å (the cut goes through a plane of O₂, and leaves it partly filled, with O), which ranks 0.01 J/m² behind: electron barrier 0.04 eV, hole barrier 2.82 eV, dipole −1.56 eV and work of separation 2.28 J/m², with a bare work function of 4.91 eV for SrRuO₃ and Ru–O nearest across (its joined cell's furthest atom, of O, moved 0.99 Å; less sure, for charge in r²SCAN's own bands)", "in the same DFT with SrRuO₃ ending in SrRu₂O₂, O₂ at 1.2 Å, O₂ at 1.6 Å, Sr₂Ru₂O₂ at 2.8 Å (the cut goes through a plane of Sr₂Ru₂O₂, and leaves it partly filled, with SrRu₂O₂), which ranks 0.96 J/m² behind: electron barrier −0.25 eV, hole barrier 3.10 eV, dipole −2.62 eV and work of separation 1.41 J/m², with a bare work function of 3.56 eV for SrRuO₃ and Ru–O nearest across (its joined cell's furthest atom, of O, moved 1.54 Å; less sure, for charge in r²SCAN's own bands, a negative barrier and a rearranged joined cell)", "another pair of endings ties with the first, in this ranking or in the potential's alone, so its values could have come first"], "bonding": "shortest distance across 1.91 Å (Ru–O, the film's atom first); contacts within 1.17 times their covalent radii and 0.7 Å of both atoms' shortest: Ru–O 4.4 per nm² at 1.91–2.07 Å, O–Sn 8.8 per nm² at 2.08–2.34 Å, Sr–O 4.4 per nm² at 2.31–2.38 Å", "structure": {"cell_A": [[3.205, 4.752, 0.0], [-6.41, 4.752, 0.0], [0.0, 0.0, 46.08]], "symbols": "O Sn O O Sn O O Sn O O Sn O O Sn O O Sn O O Sn O O Sn O O Sn O O Sn O O Sn O O Sn O O Sn O O Sn O O Sn O O Sn O O Sn O O Sn O O Sn O O Sn O O Sn O O Sn O O Sn O O Sn O O O Sr O Ru Ru O Sr O O O O Sr O Ru Ru O Sr O O O O Sr O Ru Ru O Sr O O O O Sr O Ru Ru O Sr O O O O Sr O Ru Ru O Sr O O", "substrate_atoms": 72, "positions_from_the_learned_potential_A": [[-3.21, 6.48, 6.76], [-1.6, 7.07, 7.79], [-3.2, 8.18, 8.65], [-1.6, 5.72, 9.31], [-3.21, 4.76, 10.2], [-4.81, 3.82, 11.1], [-3.2, 6.2, 11.65], [-1.6, 7.13, 12.57], [-3.2, 8.05, 13.49], [-1.6, 5.68, 14.02], [-3.2, 4.75, 14.94], [-4.81, 3.83, 15.87], [-3.2, 6.2, 16.4], [-1.6, 7.13, 17.32], [-3.2, 8.05, 18.24], [-1.6, 5.68, 18.77], [-3.2, 4.75, 19.7], [-4.8, 3.83, 20.65], [-3.2, 6.2, 21.15], [-1.64, 7.11, 22.11], [-3.24, 8.14, 22.94], [-1.67, 5.51, 23.54], [-3.31, 4.63, 24.37], [-1.72, 8.4, 25.1], [-0.0, 1.73, 6.76], [-4.81, 7.07, 7.79], [0.0, 3.43, 8.65], [-4.81, 5.72, 9.31], [-0.0, 0.01, 10.2], [1.6, 3.82, 11.1], [0.0, 1.45, 11.65], [1.6, 2.38, 12.57], [0.0, 3.3, 13.49], [-4.81, 5.68, 14.02], [0.0, 0.0, 14.94], [1.6, 3.83, 15.87], [-0.0, 1.45, 16.4], [1.6, 2.38, 17.32], [0.0, 3.3, 18.24], [-4.81, 5.68, 18.77], [0.0, 0.0, 19.7], [1.59, 3.86, 20.63], [0.01, 1.47, 21.18], [1.63, 2.42, 22.04], [0.02, 3.28, 23.11], [-4.74, 5.75, 23.49], [-6.31, 4.86, 24.47], [1.77, 4.15, 25.66], [-0.0, 6.48, 6.76], [-1.6, 2.32, 7.79], [-3.2, 3.43, 8.65], [1.6, 5.72, 9.31], [-0.0, 4.76, 10.2], [-1.6, 3.82, 11.1], [0.0, 6.2, 11.65], [-1.6, 2.38, 12.57], [-3.2, 3.3, 13.49], [1.6, 5.68, 14.02], [-0.0, 4.75, 14.94], [-1.6, 3.83, 15.87], [0.0, 6.2, 16.4], [-1.6, 2.38, 17.32], [-3.2, 3.3, 18.24], [1.6, 5.68, 18.77], [-0.0, 4.75, 19.7], [-1.6, 3.83, 20.64], [-0.01, 6.15, 21.22], [-1.59, 2.37, 22.04], [-3.19, 3.17, 23.01], [1.67, 5.82, 23.67], [0.1, 4.79, 24.44], [-0.49, 5.95, 25.92], [2.33, 4.3, 39.32], [-0.5, 6.4, 39.32], [-4.78, 4.04, 38.25], [-0.16, 3.76, 38.15], [-1.58, 5.21, 38.13], [1.62, 2.84, 38.13], [-3.01, 6.66, 38.11], [-1.59, 1.63, 38.01], [0.91, 1.37, 36.94], [-2.66, 4.02, 36.94], [2.15, 4.02, 36.62], [-0.69, 6.13, 36.62], [-3.2, 6.38, 35.55], [-1.41, 1.91, 35.45], [-3.18, 2.84, 35.43], [0.02, 0.46, 35.43], [-4.96, 3.76, 35.41], [0.03, 4.04, 35.31], [1.1, 1.65, 34.24], [-2.47, 4.3, 34.24], [2.33, 4.3, 33.93], [-0.5, 6.4, 33.93], [-4.78, 4.04, 32.86], [-0.16, 3.76, 32.76], [-1.58, 5.21, 32.74], [1.62, 2.84, 32.74], [-3.01, 6.66, 32.72], [-1.59, 1.63, 32.62], [0.91, 1.37, 31.55], [-2.66, 4.02, 31.55], [2.15, 4.02, 31.23], [-0.69, 6.13, 31.23], [-3.2, 6.38, 30.16], [-1.41, 1.91, 30.06], [-3.18, 2.84, 30.04], [0.02, 0.46, 30.04], [-4.96, 3.76, 30.02], [0.03, 4.04, 29.92], [1.1, 1.65, 28.85], [-2.47, 4.3, 28.85], [2.33, 4.3, 28.53], [-0.5, 6.4, 28.53], [-4.78, 4.04, 27.46], [-0.16, 3.76, 27.36], [-1.58, 5.21, 27.34], [1.62, 2.84, 27.34], [-3.01, 6.66, 27.32], [-1.59, 1.63, 27.22], [0.91, 1.37, 26.15], [-2.66, 4.02, 26.15]], "relaxed_positions_A": [[-3.21, 6.48, 6.76], [-1.6, 7.07, 7.79], [-3.2, 8.18, 8.65], [-1.6, 5.72, 9.31], [-3.21, 4.76, 10.2], [-4.81, 3.82, 11.1], [-3.2, 6.2, 11.65], [-1.6, 7.13, 12.57], [-3.2, 8.05, 13.49], [-1.6, 5.68, 14.02], [-3.2, 4.75, 14.94], [-4.81, 3.83, 15.87], [-3.2, 6.2, 16.4], [-1.6, 7.13, 17.32], [-3.2, 8.05, 18.24], [-1.6, 5.68, 18.77], [-3.2, 4.75, 19.7], [-4.8, 3.84, 20.62], [-3.19, 6.23, 21.14], [-1.6, 7.16, 22.11], [-3.22, 8.15, 22.94], [-1.63, 5.68, 23.54], [-3.23, 4.81, 24.47], [-1.61, 8.53, 25.15], [-0.0, 1.73, 6.76], [-4.81, 7.07, 7.79], [0.0, 3.43, 8.65], [-4.81, 5.72, 9.31], [-0.0, 0.01, 10.2], [1.6, 3.82, 11.1], [0.0, 1.45, 11.65], [1.6, 2.38, 12.57], [0.0, 3.3, 13.49], [-4.81, 5.68, 14.02], [0.0, 0.0, 14.94], [1.6, 3.83, 15.87], [0.0, 1.45, 16.4], [1.6, 2.38, 17.32], [0.0, 3.3, 18.24], [-4.81, 5.68, 18.77], [0.0, 0.0, 19.7], [1.6, 3.84, 20.61], [-0.0, 1.46, 21.17], [1.62, 2.41, 22.05], [0.0, 3.32, 23.03], [-4.76, 5.81, 23.53], [-6.35, 4.83, 24.44], [1.68, 3.99, 25.54], [-0.0, 6.48, 6.76], [-1.6, 2.32, 7.79], [-3.2, 3.43, 8.65], [1.6, 5.72, 9.31], [-0.0, 4.76, 10.2], [-1.6, 3.82, 11.1], [0.0, 6.2, 11.65], [-1.6, 2.38, 12.57], [-3.2, 3.3, 13.49], [1.6, 5.68, 14.02], [0.0, 4.75, 14.94], [-1.6, 3.83, 15.87], [0.0, 6.2, 16.4], [-1.6, 2.38, 17.32], [-3.2, 3.3, 18.24], [1.6, 5.68, 18.77], [0.0, 4.75, 19.7], [-1.6, 3.82, 20.61], [-0.0, 6.19, 21.18], [-1.61, 2.39, 22.08], [-3.18, 3.34, 22.98], [1.61, 5.77, 23.64], [-0.01, 4.74, 24.47], [-0.34, 6.03, 26.01], [2.32, 4.19, 39.27], [-0.51, 6.3, 39.27], [-4.79, 3.94, 38.2], [-0.17, 3.66, 38.1], [-1.59, 5.11, 38.08], [1.61, 2.73, 38.08], [-3.02, 6.56, 38.06], [-1.6, 1.53, 37.96], [0.9, 1.27, 36.89], [-2.67, 3.92, 36.89], [2.14, 3.92, 36.58], [-0.7, 6.02, 36.58], [-3.2, 6.28, 35.5], [-1.41, 1.81, 35.4], [-3.19, 2.73, 35.38], [0.01, 0.36, 35.38], [-4.97, 3.66, 35.36], [0.02, 3.94, 35.26], [1.09, 1.55, 34.19], [-2.48, 4.19, 34.19], [2.32, 4.19, 33.88], [-0.51, 6.3, 33.88], [-4.79, 3.94, 32.81], [-0.17, 3.66, 32.71], [-1.59, 5.11, 32.69], [1.61, 2.73, 32.69], [-3.02, 6.56, 32.67], [-1.6, 1.53, 32.57], [0.83, 1.31, 31.49], [-2.58, 3.91, 31.44], [2.14, 3.91, 31.16], [-0.67, 6.04, 31.2], [-3.18, 6.28, 30.05], [-1.49, 1.68, 29.88], [-3.25, 2.71, 29.96], [0.0, 0.31, 29.93], [-4.97, 3.72, 30.14], [-0.06, 3.85, 30.03], [1.15, 1.45, 28.72], [-2.59, 4.04, 28.63], [2.49, 3.96, 28.34], [-0.96, 6.39, 28.57], [-4.8, 3.95, 27.46], [-0.09, 3.72, 27.64], [-1.5, 5.07, 27.18], [1.48, 2.66, 27.11], [-3.19, 5.96, 26.51], [-1.6, 1.64, 27.33], [0.43, 1.41, 26.07], [-1.73, 3.88, 25.56]], "largest_force_eV_per_A": 0.072}, "notes_on_the_results": {"warnings": ["The Fermi level has reached r²SCAN's own conduction band, whose carriers hold it back, so the barriers are less sure. The edges are read just behind the relaxed atoms.", "The joined cell has rearranged, moving an atom of O in SnO₂ by 2.6 Å, and another search could end elsewhere.", "The crystals have begun to react or mix, and the values include that. These atoms have lost at least half of their shortest bonds to their own crystal, and are bonded to the other: 1 O of SnO₂ (from Sn to Ru)."]}, "run_times": ["structure search with the learned potential PET-MAD and D3 (122 atoms): 511 s on 16 vCPUs (AMD EPYC).", "r²SCAN+rVV10 potentials and edges of a bulk crystal in our DFT code (6 atoms): 6 s on 16 vCPUs (Intel Xeon).", "HSE06 band edges of a bulk crystal in our DFT code (6 atoms): 5 s on 16 vCPUs (AMD EPYC).", "r²SCAN+rVV10 relaxation of a slab in our DFT code, 7 runs (50 to 122 atoms): 56 to 1,900 s each on 16 vCPUs (AMD EPYC, Intel Xeon).", "r²SCAN+rVV10 single point of a slab in our DFT code, 3 runs (122 atoms): 340 to 354 s each on 60 vCPUs (AMD EPYC, Intel Xeon).", "r²SCAN+rVV10 single point of a slab in our DFT code, 4 runs (50 to 72 atoms): 79 to 176 s each on 16 vCPUs (AMD EPYC, Intel Xeon)."]}